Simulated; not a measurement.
{"series": "Pairs of B on a site of Si with a defect on a site of Si in silicon, at the charge 0", "what_changes": "the partner", "about": "These values are gathered from the members' own records, and the series may have further members that aren't given here. A pair of members is compared in the methods that have both. The methods disagree on it if two put it in opposite orders, each by more than any stated margin, and it's otherwise too close to tell if one is within that margin. Signs are counted likewise. A percentage is null where the mean size is within the margin. Agreement between methods doesn't show that they're right.", "quantities": [{"quantity": "the relaxation volume, in Å³", "methods_and_checks": ["Plane-wave PAW DFT, from supercells' stresses, with each method on its own lattice. Against measurements, and as a share of their mean size, HSE06 missed the volumes of 12 dopants in Si, Ge, GaAs and diamond by 20% on average, the pressure shifts of 16 levels in Si, Ge, GaAs and InP by 19%, and the traceless dipoles of 6 defects in Si and diamond by 26%, with every clear sign right. Most of those levels' shifts are largely the band's own. No other host was checked, and so no oxide or nitride."], "members": [{"member": "Al on a site of Si", "HSE06": -10.5, "DD-r²SCAN": -11.0, "r²SCAN": -11.5}, {"member": "As on a site of Si", "HSE06": -15.6, "DD-r²SCAN": -15.3, "r²SCAN": -15.2}, {"member": "Au on a site of Si", "HSE06": -15.7, "DD-r²SCAN": -15.5, "r²SCAN": -15.5}, {"member": "Bi on a site of Si", "HSE06": -1.8, "DD-r²SCAN": -1.4, "r²SCAN": -1.2}, {"member": "Ga on a site of Si", "HSE06": -6.6, "DD-r²SCAN": -7.8, "HSEsol": -8.0}, {"member": "In on a site of Si", "HSE06": -3.0, "DD-r²SCAN": -3.6, "r²SCAN": -4.1}, {"member": "N on a site of Si", "HSE06": -29.3, "DD-r²SCAN": -29.2, "r²SCAN": -29.3}, {"member": "Pt on a site of Si", "HSE06": -20.6, "DD-r²SCAN": -20.2, "r²SCAN": -20.2}, {"member": "S on a site of Si", "HSE06": -12.7, "DD-r²SCAN": -12.4, "r²SCAN": -12.5}, {"member": "Sb on a site of Si", "HSE06": -6.0, "DD-r²SCAN": -5.6, "r²SCAN": -5.5}, {"member": "Se on a site of Si", "HSE06": -12.0, "DD-r²SCAN": -11.0, "r²SCAN": -10.8}, {"member": "Te on a site of Si", "HSE06": -5.2, "DD-r²SCAN": -4.5, "r²SCAN": -4.5}, {"member": "Zn on a site of Si", "HSE06": -7.2, "DD-r²SCAN": -8.1, "r²SCAN": -9.4}, {"member": "a vacancy of Si", "HSE06": -22.7, "DD-r²SCAN": -21.6, "r²SCAN": -21.5}], "agreement": {"margin": 0.7, "all methods": {"on_each_member's_sign": {"agree": 14, "disagree": 0}, "on_each_pair's_order": {"agree": 85, "disagree": 0, "too_close_to_tell": 6}}, "DD-r²SCAN against HSE06": {"on_each_member's_sign": {"agree": 14, "disagree": 0}, "on_each_pair's_order": {"agree": 86, "disagree": 0, "too_close_to_tell": 5}, "mean_difference": 0.121, "mean_absolute_difference_as_percent_of_the_mean_size": 4.8, "mean_absolute_difference_in_changes_between_members_as_percent_of_their_mean_size": 8.4}, "r²SCAN against HSE06": {"on_each_member's_sign": {"agree": 13, "disagree": 0}, "on_each_pair's_order": {"agree": 74, "disagree": 0, "too_close_to_tell": 4}, "mean_difference": 0.0846, "mean_absolute_difference_as_percent_of_the_mean_size": 6.0, "mean_absolute_difference_in_changes_between_members_as_percent_of_their_mean_size": 11.1}}}]}